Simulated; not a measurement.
{"material": "Pm-3n V₃Sb(110) on F-43m CdS(110)", "family": "metals on semiconductors and insulators", "design": {"substrate": "CdS F-43m", "film": "V3Sb", "fit": 1}, "method": "One abrupt interface between two stoichiometric slabs in vacuum, at 0 K, with the film strained to the substrate. Indices are on the axes of each space group's standard setting. Each crystal was relaxed beforehand in r²SCAN+rVV10 in VASP. The learned potential PET-MAD ranked its faces and endings, and with D3 chose the arrangement, and but for magnetic metals and some other magnets set the film's thinning and inner displacements and each slab's far face, which DFT holds as they are. r²SCAN+rVV10 in our DFT code (PAW, 480 eV, dipole correction) relaxed up to 6 Å on each side of the interface, and the same atoms of each slab alone, for up to three pairs of endings. The values are those of the pair with the highest work of separation less the cost of its two cuts, which is the potential's less what the bare slabs gain in DFT. Band edges are those of the unstrained bulk crystals in HSE06, plus any spin–orbit shift from r²SCAN in VASP, lined up by the atoms' potentials in each slab's middle, and followed to the interface along any field there.", "check_against_measurements": {"summary": "The barriers were compared with published measurements on 249 pairs, whatever face was measured and with a pair's two barriers related by its measured gap, and were 0.45 eV off for electrons and 0.53 for holes (root mean square), with the largest misses on wide gaps. Their differences between two substrates under one metal beat predicting none, though for electrons only narrowly without the gaps of over 5 eV, but those between two metals on one substrate didn't: they were 0.44 eV off against 0.38, though 70% of those measured at 0.2 eV or more had the right sign. The works were compared with those of 62 pairs, mostly from liquid drops on ceramics or glass and then raised by 28% (the median by which the solid metals' calculated surface energies exceed their liquids' measured surface tensions), and were 0.76 J/m² too high on average, most of all on nitrides, SiC and diamond, and their differences were worse than predicting none (1.04 against 0.54 J/m²). The dipole is unchecked. Where two metals' barriers were calculated to differ by 0.65 eV or more, the measured difference was typically a third of that, so a ranking of metals is the calculation's, and may not hold in real contacts. The 25 electron barriers that were calculated at 0.6 eV or less, with 1.5 eV or more for holes, were 0.5 eV too low on average. About a fifth of the library was added after this comparison: most of its magnets, ordered alloys and semimetals, every crystal of over 24 atoms, and those with Pr, Nd or a noble gas. Eleven electron barriers with those metals, seven of them Cr's, were then 0.77 eV off, or 0.43 without Cr on BN, which was 2.2 eV too low. Three more were stopped unfinished.", "properties": {"electron barrier": {"bar": "missed, with an error in a change of substrate of 0.63 eV, against a bar of 0.40 and 1.31 for predicting no change", "least_change_taken_as_resolved": "0.65 eV"}, "hole barrier": {"bar": "missed, with an error in a change of substrate of 0.80 eV, against a bar of 0.40 and 1.71 for predicting no change", "least_change_taken_as_resolved": "0.8 eV"}}, "failed": {"a barrier's change between two metals on one substrate": "an error of 0.44 eV, against a bar of 0.40 and 0.38 for predicting no change", "work of separation": "an error in a change of 1.04 J/m², against a bar of 0.45 and 0.54 for predicting no change"}}, "known_limit": "Against measurements of liquid metals on crystals with a gap, this method's works of separation did worse than predicting no change. They are those of ideal, clean faces, and can be many times the measured ones, above all on diamond, SiC and nitrides. Our DFT code often warns that a k-mesh, which is shifted off Γ, lacks the crystal's symmetry. For 107 bulk crystals with that warning, the HSE06 gaps were within 0.1 eV of VASP's. Its effect on the slabs is untested.", "warnings": ["Nothing tests how far the two crystals would react in time, or whether this interface could be grown. Other faces, endings or oxygen contents can give very different values."], "caution": "Some of these results are doubtful; see the notes after them.", "substrate": {"formula": "CdS", "space_group": "F-43m", "lattice_lengths_A": [5.862, 5.862, 5.862], "face": "(110)", "cells_in_the_ending": 1, "outer_planes_before_relaxing": "CdS, CdS at 2.1 Å", "on_the_relaxed_bare_face": "each element's outermost atom lies at a depth of 0.0 Å for S and 0.7 Å for Cd", "hse06_gap_eV": 2.11, "r2scan_rvv10_gap_without_spin_orbit_coupling_eV": 1.5, "spin_orbit_coupling_included": true, "bare_ionisation_energy_eV": 6.69, "bare_electron_affinity_eV": 4.58}, "film": {"formula": "V3Sb", "space_group": "Pm-3n", "lattice_lengths_A": [4.899, 4.899, 4.899], "face": "(110)", "cells_in_the_ending": 1, "outer_planes_before_relaxing": "V₂, V₂ at 0.9 Å, V₂ at 1.7 Å, Sb₂ at 2.6 Å", "on_the_relaxed_bare_face": "each element's outermost atom lies at a depth of 0.0 Å for V and 2.5 Å for Sb", "note": "The lattice lengths are the unstrained crystal's, and the bare levels the strained film's.", "bare_work_function_eV": 3.84}, "fit": "2 cells of V₃Sb(110) on 3 of CdS(110), with [1-10] along [1-1-2], in 72.9 Å² and 130 atoms; the film is strained by +3.6% and +3.6% in the plane and −2.4% along its normal", "values": {"electron_barrier_eV": 0.38, "hole_barrier_eV": 1.73, "work_of_separation_J_per_m2": 3.0, "shortest_distance_across_A": 2.31, "interface_dipole_eV": -1.12}, "standard_errors": {}, "definitions": {"electron_barrier_eV": "The substrate's conduction edge less the Fermi level.", "hole_barrier_eV": "The Fermi level less the substrate's valence edge.", "work_of_separation_J_per_m2": "The energy to part the interface into two relaxed slabs, with the film still strained.", "shortest_distance_across_A": "The shortest distance between an atom of the substrate and one of the film.", "interface_dipole_eV": "How far joining raises the film's levels against the substrate's, from where a common vacuum level puts them."}, "search": ["the learned potential PET-MAD, with D3's dispersion, relaxed 32 placings of 3 pairs of endings, and has a work of separation of 3.07 J/m² for this one", "CdS ends, before relaxing and in one cell of its face, in CdS, CdS at 2.1 Å", "V₃Sb ends, before relaxing and in one cell of its face, in V₂, V₂ at 0.9 Å, V₂ at 1.7 Å, Sb₂ at 2.6 Å"], "other_endings": ["in the same DFT with V₃Sb ending in Sb, V₂ at 0.9 Å, V₂ at 1.7 Å, V₂ at 2.6 Å (the cut goes through a plane of Sb₂, and leaves it partly filled, with Sb), which ranks 1.30 J/m² behind: electron barrier 0.22 eV, hole barrier 1.89 eV, dipole −0.36 eV and work of separation 1.79 J/m², with a bare work function of 4.44 eV for V₃Sb and V–S nearest across (its joined cell's furthest atom, of S, moved 3.47 Å; less sure, for charge in r²SCAN's own bands, a rearranged joined cell and the start of a reaction or of mixing)"], "bonding": "shortest distance across 2.31 Å (V–S, the film's atom first); contacts within 1.17 times their covalent radii and 0.7 Å of both atoms' shortest: V–S 15.1 per nm² at 2.31–2.53 Å, V–Cd 16.5 per nm² at 2.67–3.20 Å", "structure": {"cell_A": [[4.145, 5.862, 0.0], [-8.29, 5.862, 0.0], [0.0, 0.0, 48.0]], "symbols": "Cd S Cd S Cd S Cd S Cd S Cd S Cd S Cd S Cd S Cd S Cd S Cd S Cd S Cd S Cd S Cd S Cd S Cd S Cd S Cd S Cd S Cd S Cd S Cd S Cd S Cd S Cd S Cd S Cd S Cd S Cd S Cd S Cd S Sb Sb V V V V V V Sb Sb V V V V V V Sb Sb V V V V V V Sb Sb V V V V V V Sb Sb V V V V V V Sb Sb V V V V V V Sb Sb V V V V V V Sb Sb V V V V V V", "substrate_atoms": 66, "positions_from_the_learned_potential_A": [[-4.14, 6.3, 7.17], [-2.06, 7.45, 6.52], [-2.07, 8.83, 8.61], [-4.14, 10.28, 8.78], [-4.14, 5.91, 10.85], [-2.07, 7.37, 10.76], [-2.07, 8.79, 12.86], [-4.15, 10.26, 12.86], [-4.15, 5.86, 14.93], [-2.07, 7.33, 14.93], [-2.07, 8.79, 17.0], [-4.15, 10.26, 17.0], [-4.15, 5.86, 19.08], [-2.07, 7.33, 19.08], [-2.07, 8.79, 21.15], [-4.15, 10.26, 21.15], [-4.12, 5.85, 23.2], [-2.08, 7.37, 23.28], [-2.02, 9.11, 25.05], [-4.17, 10.29, 25.36], [-4.49, 5.38, 27.96], [-0.66, 7.11, 28.49], [0.01, 0.44, 7.17], [-6.21, 7.45, 6.52], [2.08, 2.96, 8.61], [0.01, 4.42, 8.78], [0.0, 0.05, 10.85], [-6.21, 7.37, 10.76], [2.07, 2.93, 12.86], [0.0, 4.4, 12.86], [0.0, 0.0, 14.93], [-6.22, 7.33, 14.93], [2.07, 2.93, 17.0], [0.0, 4.4, 17.0], [0.0, 0.0, 19.08], [-6.22, 7.33, 19.08], [2.07, 2.93, 21.15], [0.0, 4.4, 21.15], [4.11, 5.85, 23.22], [-6.22, 7.26, 23.21], [-6.15, 8.72, 25.22], [0.04, 4.28, 25.04], [-4.31, 10.41, 27.92], [-6.18, 8.02, 27.78], [0.01, 6.3, 7.17], [-2.06, 1.59, 6.52], [-2.07, 2.96, 8.61], [-4.14, 4.42, 8.78], [0.0, 5.91, 10.85], [-2.07, 1.51, 10.76], [-2.07, 2.93, 12.86], [-4.15, 4.4, 12.86], [0.0, 5.86, 14.93], [-2.07, 1.47, 14.93], [-2.07, 2.93, 17.0], [-4.15, 4.4, 17.0], [0.0, 5.86, 19.08], [-2.07, 1.47, 19.08], [-2.07, 2.93, 21.15], [-4.15, 4.4, 21.15], [-0.03, 5.93, 23.13], [2.05, 7.31, 23.18], [-2.15, 3.03, 25.08], [-4.11, 4.57, 25.44], [-0.08, 4.34, 27.47], [-1.55, 1.66, 27.2], [-0.7, 7.21, 41.48], [-4.85, 5.74, 41.48], [-3.3, 7.94, 40.65], [-2.25, 5.02, 40.65], [-4.84, 3.55, 39.75], [-6.92, 5.01, 39.75], [-4.28, 6.55, 38.96], [-1.27, 6.41, 38.96], [-2.77, 4.28, 38.11], [-2.77, 8.68, 38.11], [-5.39, 4.98, 37.35], [-0.16, 7.98, 37.35], [-2.77, 6.48, 36.45], [-4.84, 7.95, 36.45], [-2.24, 9.43, 35.56], [-3.3, 3.53, 35.56], [-0.7, 7.21, 34.75], [-4.84, 5.75, 34.76], [-3.32, 7.91, 34.01], [-2.25, 5.03, 33.98], [-4.83, 3.57, 33.1], [-6.91, 5.06, 33.08], [-4.32, 6.48, 32.15], [-1.25, 6.46, 32.21], [-2.79, 4.28, 31.4], [-2.82, 8.72, 31.5], [-5.37, 4.89, 30.52], [-0.19, 8.01, 30.62], [-2.68, 6.56, 29.84], [-4.75, 7.97, 29.66], [-2.03, 8.94, 29.0], [-2.75, 3.0, 28.88], [-4.84, 10.14, 41.48], [-0.7, 2.81, 41.48], [0.85, 5.01, 40.65], [-6.4, 7.95, 40.65], [-0.7, 0.62, 39.75], [-2.77, 2.08, 39.75], [-0.14, 3.62, 38.96], [-5.41, 9.35, 38.96], [-6.92, 7.21, 38.11], [1.37, 5.74, 38.11], [-1.24, 2.05, 37.35], [-4.3, 10.91, 37.35], [1.37, 3.55, 36.45], [-0.7, 5.02, 36.45], [1.9, 6.5, 35.56], [-7.45, 6.46, 35.56], [-4.84, 10.14, 34.75], [-0.7, 2.82, 34.76], [0.83, 4.98, 34.02], [-6.4, 7.94, 33.93], [-0.65, 0.63, 33.1], [-2.77, 2.11, 33.13], [-0.14, 3.58, 32.22], [-5.38, 9.4, 32.15], [-6.89, 7.19, 31.32], [1.4, 5.74, 31.53], [-1.33, 2.03, 30.65], [-4.35, 10.95, 30.5], [1.47, 3.62, 29.72], [-0.66, 5.07, 29.93], [1.61, 6.4, 28.97], [0.12, 1.51, 28.85]], "relaxed_positions_A": [[-4.14, 6.3, 7.17], [-2.06, 7.45, 6.52], [-2.07, 8.83, 8.61], [-4.14, 10.28, 8.78], [-4.14, 5.91, 10.85], [-2.07, 7.37, 10.76], [-2.07, 8.79, 12.86], [-4.15, 10.26, 12.86], [-4.15, 5.86, 14.93], [-2.07, 7.33, 14.93], [-2.07, 8.79, 17.0], [-4.15, 10.26, 17.0], [-4.15, 5.86, 19.08], [-2.07, 7.33, 19.08], [-2.07, 8.79, 21.15], [-4.15, 10.26, 21.15], [-4.04, 5.91, 23.21], [-2.12, 7.54, 23.43], [-2.13, 8.79, 25.92], [-4.21, 10.29, 25.26], [-4.44, 5.35, 27.81], [-0.64, 6.94, 28.47], [0.01, 0.44, 7.17], [-6.21, 7.45, 6.52], [2.08, 2.96, 8.61], [0.01, 4.42, 8.78], [0.0, 0.05, 10.85], [-6.21, 7.37, 10.76], [2.07, 2.93, 12.86], [0.0, 4.4, 12.86], [0.0, 0.0, 14.93], [-6.22, 7.33, 14.93], [2.07, 2.93, 17.0], [0.0, 4.4, 17.0], [0.0, 0.0, 19.08], [-6.22, 7.33, 19.08], [2.07, 2.93, 21.15], [0.0, 4.4, 21.15], [4.08, 5.86, 23.21], [-6.22, 7.21, 23.13], [-6.13, 8.73, 25.07], [-0.01, 4.23, 24.92], [-4.31, 10.25, 27.8], [-6.23, 7.93, 27.72], [0.01, 6.3, 7.17], [-2.06, 1.59, 6.52], [-2.07, 2.96, 8.61], [-4.14, 4.42, 8.78], [0.0, 5.91, 10.85], [-2.07, 1.51, 10.76], [-2.07, 2.93, 12.86], [-4.15, 4.4, 12.86], [0.0, 5.86, 14.93], [-2.07, 1.47, 14.93], [-2.07, 2.93, 17.0], [-4.15, 4.4, 17.0], [0.0, 5.86, 19.08], [-2.07, 1.47, 19.08], [-2.07, 2.93, 21.15], [-4.15, 4.4, 21.15], [-0.18, 6.01, 23.11], [1.99, 7.29, 23.15], [-2.27, 3.08, 25.0], [-4.22, 4.57, 25.37], [0.09, 4.3, 27.34], [-1.62, 1.77, 27.19], [-0.67, 7.18, 41.43], [-4.81, 5.71, 41.43], [-3.27, 7.9, 40.6], [-2.22, 4.99, 40.6], [-4.81, 3.51, 39.7], [-6.88, 4.98, 39.7], [-4.25, 6.51, 38.92], [-1.23, 6.38, 38.92], [-2.74, 4.25, 38.06], [-2.74, 8.64, 38.06], [-5.35, 4.94, 37.3], [-0.12, 7.94, 37.3], [-2.74, 6.44, 36.4], [-4.81, 7.91, 36.4], [-2.21, 9.39, 35.51], [-3.27, 3.5, 35.51], [-0.67, 7.18, 34.71], [-4.81, 5.71, 34.71], [-3.28, 7.87, 33.92], [-2.2, 5.01, 33.94], [-4.82, 3.52, 33.02], [-6.88, 5.02, 33.02], [-4.29, 6.46, 32.08], [-1.23, 6.46, 32.17], [-2.75, 4.25, 31.41], [-2.78, 8.71, 31.39], [-5.28, 4.85, 30.43], [-0.1, 7.99, 30.49], [-2.64, 6.47, 29.8], [-4.7, 7.87, 29.6], [-2.06, 8.72, 28.83], [-2.44, 3.24, 28.86], [-4.81, 10.11, 41.43], [-0.67, 2.77, 41.43], [0.88, 4.97, 40.6], [-6.36, 7.92, 40.6], [-0.67, 0.58, 39.7], [-2.74, 2.05, 39.7], [-0.1, 3.58, 38.92], [-5.38, 9.31, 38.92], [-6.88, 7.18, 38.06], [1.4, 5.71, 38.06], [-1.21, 2.01, 37.3], [-4.27, 10.87, 37.3], [1.41, 3.51, 36.4], [-0.67, 4.98, 36.4], [1.94, 6.46, 35.51], [-7.41, 6.43, 35.51], [-4.81, 10.11, 34.71], [-0.66, 2.78, 34.71], [0.86, 4.92, 33.94], [-6.35, 7.92, 33.87], [-0.65, 0.59, 33.03], [-2.74, 2.06, 33.08], [-0.1, 3.56, 32.17], [-5.36, 9.36, 32.09], [-6.88, 7.14, 31.25], [1.38, 5.73, 31.46], [-1.29, 1.99, 30.59], [-4.4, 10.9, 30.4], [1.51, 3.59, 29.66], [-0.64, 4.91, 29.84], [1.71, 6.27, 28.86], [0.05, 1.28, 28.77]], "largest_force_eV_per_A": 0.065}, "notes_on_the_results": {"warnings": ["The joined cell has rearranged, moving an atom of S in CdS by 1.8 Å, and another search could end elsewhere.", "The crystals have begun to react or mix, and the values include that. These atoms have lost at least half of their shortest bonds to their own crystal, and are bonded to the other: 1 S of CdS (from Cd to V)."]}, "run_times": ["structure search with the learned potential PET-MAD and D3 (130 atoms): 413 s on 16 vCPUs (AMD EPYC).", "r²SCAN+rVV10 potentials and edges of a bulk crystal in our DFT code (2 atoms): 13 s on 16 vCPUs (Intel Xeon).", "HSE06 band edges of a bulk crystal in our DFT code (2 atoms): 7 s on 16 vCPUs (Intel Xeon).", "r²SCAN+rVV10 relaxation of a slab in our DFT code, 5 runs (64 to 130 atoms): 29 to 1,006 s each on 16 vCPUs (AMD EPYC, Intel Xeon).", "r²SCAN+rVV10 single point of a slab in our DFT code, 2 runs (130 atoms): 242 to 276 s each on 60 vCPUs (AMD EPYC).", "r²SCAN+rVV10 single point of a slab in our DFT code, 3 runs (64 to 66 atoms): 104 to 133 s each on 16 vCPUs (AMD EPYC, Intel Xeon)."]}